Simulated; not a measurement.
{"formula": "Sc5Al2As", "space_group": "I4/mcm", "property": "magnetic ground state among collinear orders", "method": {"name": "r²SCAN", "program": "dft", "known_error": "On metals with no moment on V to Ni or in an f shell in our tests, it told rightly whether a magnet has a net moment or is an antiferromagnet in 4 of 7, gave moments to 7 of 18 that have no magnetic order, and made weak magnets' moments several times too large. Its competing phases and elements may have used any of our builds. Put on one zero, their energies agreed within 0.13 meV per atom in nine of ten, but about one magnetic run in fifty ended in another state."}, "values": {"magnetic_order": "none", "kind_of_order_is_decided_in_this_method": true, "net_moment_μB_per_formula_unit": 0.0}, "structure": {"cell": {"a": 7.577, "c": 11.452}, "sites": [["Sc", "4c", 0, 0, 0], ["Sc", "16l", 0.1588, 0.6588, 0.1517], ["Al", "8h", 0.3638, 0.8638, 0], ["As", "4a", 0, 0, 0.25]], "relaxed_in": "r²SCAN", "starting_structure": "a guess, made by putting other elements into a known structure and scaling its cell"}, "ground_state": {"method": "r²SCAN", "program": "dft", "energy_above_hull_meV_per_atom": 86}, "notes_on_the_results": {"notes": ["No lower state came from starting with parallel or opposed spins."]}}